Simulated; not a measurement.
{"material": "P4/nmm Bi₂OS₂(001) on Cmc2₁ SrBi₂Ta₂O₉(100)", "family": "junctions of semiconductors and insulators", "design": {"substrate": "SrBi2Ta2O9", "film": "Bi2OS2", "fit": 1}, "method": "One abrupt interface between two stoichiometric slabs in vacuum, at 0 K, with the film strained to the substrate. Indices are on the axes of each space group's standard setting. Each crystal was relaxed beforehand in r²SCAN+rVV10 in VASP. The learned potential PET-MAD ranked its faces and endings, and with D3 chose the arrangement, and but for magnetic metals and some other magnets set the film's thinning and inner displacements and each slab's far face, which DFT holds as they are. r²SCAN+rVV10 in our DFT code (PAW, 480 eV, dipole correction) relaxed up to 6 Å on each side of the interface, and the same atoms of each slab alone, for up to three pairs of endings. The values are those of the pair with the highest work of separation less the cost of its two cuts, which is the potential's less what the bare slabs gain in DFT. Band edges are those of the unstrained bulk crystals in HSE06, plus any spin–orbit shift, lined up by the atoms' potentials in each slab's middle, and followed to the interface along any field there. The spin–orbit shifts of SrBi₂Ta₂O₉ and Bi₂OS₂ are HSE06's own, on that build. They're how far the whole zone's edges move, against the mean potential, when the coupling is turned on.", "check_against_measurements": {"summary": "The valence offsets were compared with published measurements on 103 pairs, whatever face was measured, and the conduction offsets on 40, many of them derived from measured gaps. They were 0.91 and 0.93 eV off (root mean square). Half of the valence offsets were within 0.38 eV, but 19 missed by over 1 eV, and the worst by 3.9 eV. Sorted afterwards, those with a face that is said to be made neutral by a partly filled plane, or with a warning of a field, did no better than predicting no change, and those with a gap of over 6 eV were about 1.2 eV off. The work and the dipole are unchecked. About a fifth of the library was added after this comparison: most of its magnets, ordered alloys and semimetals, every crystal of over 24 atoms, and those with Pr, Nd or a noble gas.", "properties": {"valence offset": {"bar": "missed, with a mean error in a change of 0.92 eV, against a bar of 0.35 and 1.76 for predicting no change", "least_change_taken_as_resolved": "0.95 eV"}, "conduction offset": {"bar": "missed, with a mean error in a change of 0.70 eV, against a bar of 0.35 and 1.42 for predicting no change", "least_change_taken_as_resolved": "0.95 eV"}}}, "known_limit": "Our DFT code often warns that a k-mesh, which is shifted off Γ, lacks the crystal's symmetry. For 107 bulk crystals with that warning, the HSE06 gaps were within 0.1 eV of VASP's. Its effect on the slabs is untested.", "warnings": ["Only those faces of SrBi₂Ta₂O₉ that have small cells were tried, so it may have one of lower energy.", "Nothing tests how far the two crystals would react in time, or whether this interface could be grown. Other faces, endings or oxygen contents can give very different values."], "caution": "Some of these results are doubtful; see the notes after them.", "substrate": {"formula": "SrBi2Ta2O9", "space_group": "Cmc2_1", "lattice_lengths_A": [24.755, 5.533, 5.518], "face": "(100)", "cells_in_the_ending": 1, "outer_planes_before_relaxing": "O₂, Bi₂ at 1.3 Å, O₂ at 2.3 Å (the cut goes through a plane of O₄, and leaves it partly filled, with O₂)", "on_the_relaxed_bare_face": "each element's outermost atom lies at a depth of 0.0 Å for O, 1.1 Å for Bi, 4.2 Å for Ta and 6.3 Å for Sr", "hse06_gap_eV": 3.74, "r2scan_rvv10_gap_without_spin_orbit_coupling_eV": 2.9, "spin_orbit_coupling_included": true, "bare_ionisation_energy_eV": null, "bare_electron_affinity_eV": null}, "film": {"formula": "Bi2OS2", "space_group": "P4/nmm", "lattice_lengths_A": [3.951, 3.951, 13.92], "face": "(001)", "cells_in_the_ending": 1, "outer_planes_before_relaxing": "S, Bi at 0.4 Å, S at 2.9 Å", "on_the_relaxed_bare_face": "each element's outermost atom lies at a depth of 0.0 Å for S, 0.4 Å for Bi and 5.5 Å for O", "note": "The lattice lengths are the unstrained crystal's, and the bare levels the strained film's.", "hse06_gap_eV": 0.66, "r2scan_rvv10_gap_without_spin_orbit_coupling_eV": 1.16, "spin_orbit_coupling_included": true, "bare_ionisation_energy_eV": 5.38, "bare_electron_affinity_eV": 4.72}, "fit": "2 cells of Bi₂OS₂(001) on 1 of SrBi₂Ta₂O₉(100), with [1-10] along [001], in 30.5 Å² and 96 atoms; the film is strained by −1.0% and −1.2% in the plane and +1.1% along its normal", "values": {"valence_offset_eV": 2.41, "conduction_offset_eV": -0.67, "work_of_separation_J_per_m2": null, "shortest_distance_across_A": 2.69, "interface_dipole_eV": null, "alignment": "straddling (type I), with the lower conduction edge in Bi₂OS₂ and the higher valence edge in Bi₂OS₂"}, "standard_errors": {}, "definitions": {"valence_offset_eV": "The film's valence edge less the substrate's.", "conduction_offset_eV": "The film's conduction edge less the substrate's.", "work_of_separation_J_per_m2": "The energy to part the interface into two relaxed slabs, with the film still strained.", "shortest_distance_across_A": "The shortest distance between an atom of the substrate and one of the film.", "interface_dipole_eV": "How far joining raises the film's levels against the substrate's, from where a common vacuum level puts them."}, "search": ["SrBi₂Ta₂O₉ ends, before relaxing and in one cell of its face, in O₂, Bi₂ at 1.3 Å, O₂ at 2.3 Å (the cut goes through a plane of O₄, and leaves it partly filled, with O₂)", "Bi₂OS₂ ends, before relaxing and in one cell of its face, in S, Bi at 0.4 Å, S at 2.9 Å"], "other_endings": [], "bonding": "shortest distance across 2.69 Å (Bi–O, the film's atom first); contacts within 1.17 times their covalent radii and 0.7 Å of both atoms' shortest: none", "structure": {"cell_A": [[5.518, 0.0, 0.0], [0.0, 5.533, 0.0], [0.0, 0.0, 67.2]], "symbols": "O O Bi Bi O O Ta Ta O O O O Sr Sr O O O O O O Ta Ta O O Bi Bi O O O O Bi Bi O O Ta Ta O O O O Sr Sr O O O O Ta Ta O O O O Bi Bi O O S Bi S Bi O O Bi S Bi S S Bi S Bi O O Bi S Bi S S Bi S Bi O O Bi S Bi S S Bi S Bi O O Bi S Bi S", "substrate_atoms": 56, "positions_from_the_learned_potential_A": [[1.39, 0.34, 7.57], [4.15, 5.21, 7.57], [5.3, 0.95, 8.68], [2.54, 4.6, 8.67], [2.87, 0.78, 9.98], [0.11, 4.76, 9.98], [2.83, 1.35, 11.78], [0.07, 4.18, 11.78], [4.29, 2.71, 11.72], [1.53, 2.82, 11.73], [1.44, 0.04, 12.24], [4.2, 5.49, 12.24], [2.79, 4.14, 13.86], [0.03, 1.39, 13.86], [0.13, 3.92, 13.86], [2.89, 1.61, 13.86], [4.17, 5.45, 15.57], [1.41, 0.08, 15.57], [1.6, 2.88, 15.96], [4.36, 2.65, 15.96], [0.07, 4.16, 15.96], [2.83, 1.37, 15.96], [0.15, 4.5, 17.81], [2.91, 1.03, 17.81], [2.55, 4.32, 18.8], [5.3, 1.22, 18.8], [1.3, 2.82, 20.02], [4.06, 2.71, 20.02], [4.06, 5.48, 20.08], [1.3, 0.05, 20.08], [5.3, 3.98, 21.29], [2.55, 1.55, 21.29], [2.91, 3.8, 22.29], [0.15, 1.73, 22.29], [2.83, 4.14, 24.14], [0.07, 1.39, 24.14], [4.36, 5.42, 24.14], [1.6, 0.12, 24.14], [1.41, 2.85, 24.52], [4.17, 2.68, 24.52], [2.79, 1.37, 26.24], [0.03, 4.16, 26.24], [0.13, 1.16, 26.24], [2.89, 4.38, 26.24], [4.21, 2.73, 27.83], [1.45, 2.8, 27.83], [0.07, 1.42, 28.3], [2.82, 4.11, 28.3], [1.51, 0.04, 28.4], [4.27, 5.49, 28.41], [0.15, 2.07, 30.08], [2.9, 3.46, 30.08], [2.31, 1.76, 31.41], [5.07, 3.78, 31.39], [4.13, 2.21, 32.36], [1.37, 3.34, 32.36], [4.6, 1.38, 59.63], [1.83, 1.38, 59.23], [1.84, 1.38, 56.74], [4.6, 1.38, 55.38], [3.22, 2.76, 54.11], [3.22, 5.53, 54.11], [1.84, 1.38, 52.84], [4.59, 1.38, 51.47], [4.6, 1.38, 48.96], [1.84, 1.38, 48.55], [4.6, 1.38, 45.61], [1.84, 1.38, 45.2], [1.84, 1.38, 42.69], [4.6, 1.38, 41.31], [3.22, 2.76, 40.04], [3.22, 5.53, 40.04], [1.84, 1.38, 38.77], [4.6, 1.38, 37.41], [4.64, 1.47, 34.88], [1.92, 1.16, 34.42], [1.84, 4.15, 59.63], [4.59, 4.15, 59.23], [4.6, 4.15, 56.74], [1.84, 4.15, 55.38], [0.46, 5.53, 54.11], [0.46, 2.76, 54.11], [4.6, 4.15, 52.84], [1.84, 4.15, 51.47], [1.84, 4.14, 48.96], [4.6, 4.15, 48.55], [1.84, 4.15, 45.61], [4.6, 4.15, 45.2], [4.6, 4.15, 42.69], [1.84, 4.15, 41.31], [0.46, 5.53, 40.04], [0.46, 2.76, 40.04], [4.6, 4.15, 38.77], [1.84, 4.15, 37.4], [1.87, 4.09, 34.87], [4.67, 4.42, 34.41]], "relaxed_positions_A": [[1.39, 0.34, 7.57], [4.15, 5.21, 7.57], [5.3, 0.95, 8.68], [2.54, 4.6, 8.67], [2.87, 0.78, 9.98], [0.11, 4.76, 9.98], [2.83, 1.35, 11.78], [0.07, 4.18, 11.78], [4.29, 2.71, 11.72], [1.53, 2.82, 11.73], [1.44, 0.04, 12.24], [4.2, 5.49, 12.24], [2.79, 4.14, 13.86], [0.03, 1.39, 13.86], [0.13, 3.92, 13.86], [2.89, 1.61, 13.86], [4.17, 5.45, 15.57], [1.41, 0.08, 15.57], [1.6, 2.88, 15.96], [4.36, 2.65, 15.96], [0.07, 4.16, 15.96], [2.83, 1.37, 15.96], [0.15, 4.5, 17.81], [2.91, 1.03, 17.81], [2.55, 4.32, 18.8], [5.3, 1.22, 18.8], [1.3, 2.82, 20.02], [4.06, 2.71, 20.02], [4.06, 5.48, 20.08], [1.3, 0.05, 20.08], [5.3, 3.98, 21.29], [2.55, 1.55, 21.29], [2.91, 3.8, 22.29], [0.15, 1.73, 22.29], [2.83, 4.14, 24.14], [0.07, 1.39, 24.14], [4.36, 5.42, 24.14], [1.6, 0.12, 24.14], [1.41, 2.85, 24.52], [4.17, 2.68, 24.52], [2.79, 1.37, 26.24], [0.03, 4.16, 26.24], [0.13, 1.16, 26.24], [2.89, 4.38, 26.24], [4.21, 2.73, 27.83], [1.45, 2.81, 27.83], [0.07, 1.42, 28.31], [2.83, 4.11, 28.31], [1.52, 0.05, 28.41], [4.28, 5.48, 28.41], [0.15, 2.09, 30.08], [2.91, 3.45, 30.08], [2.3, 1.75, 31.44], [5.06, 3.79, 31.43], [4.14, 2.18, 32.35], [1.38, 3.36, 32.35], [4.61, 1.39, 59.65], [1.84, 1.39, 59.25], [1.85, 1.39, 56.75], [4.61, 1.39, 55.4], [3.22, 2.77, 54.13], [3.22, 5.54, 54.13], [1.84, 1.39, 52.86], [4.6, 1.39, 51.48], [4.6, 1.39, 48.98], [1.84, 1.39, 48.57], [4.6, 1.39, 45.62], [1.85, 1.39, 45.21], [1.85, 1.39, 42.7], [4.61, 1.39, 41.33], [3.22, 2.77, 40.06], [3.22, 5.54, 40.06], [1.84, 1.39, 38.79], [4.6, 1.4, 37.41], [4.65, 1.45, 34.89], [1.94, 1.22, 34.48], [1.85, 4.16, 59.65], [4.6, 4.16, 59.25], [4.61, 4.16, 56.75], [1.85, 4.16, 55.4], [0.46, 5.54, 54.13], [0.46, 2.77, 54.13], [4.6, 4.16, 52.86], [1.84, 4.15, 51.48], [1.84, 4.15, 48.98], [4.6, 4.16, 48.57], [1.85, 4.15, 45.62], [4.6, 4.15, 45.21], [4.61, 4.15, 42.7], [1.85, 4.16, 41.33], [0.46, 5.54, 40.06], [0.46, 2.77, 40.06], [4.6, 4.16, 38.79], [1.85, 4.14, 37.41], [1.89, 4.1, 34.89], [4.7, 4.33, 34.48]], "largest_force_eV_per_A": 0.026}, "notes_on_the_results": {"warnings": ["SrBi₂Ta₂O₉'s bare levels, and so the dipole, are those of its partly filled plane, and may be far from a real surface's. So may the line-up, where the crystals hardly bond.", "The comparison with measurements had no search of the whole zone, and took every spin–orbit shift from r²SCAN, so it doesn't test how the edges of SrBi₂Ta₂O₉ and Bi₂OS₂ are found here."], "why_null": "Values of bare_ionisation_energy_eV, bare_electron_affinity_eV, work_of_separation_J_per_m2 and interface_dipole_eV that aren't known to be sound are left out."}, "run_times": ["structure search with the learned potential PET-MAD and D3 (96 atoms): 270 s on 16 vCPUs (AMD EPYC).", "r²SCAN+rVV10 potentials and edges of a bulk crystal in our DFT code, 2 runs (10 to 28 atoms): 5 to 16 s each on 16 vCPUs (AMD EPYC).", "HSE06 band edges of a bulk crystal in our DFT code (28 atoms): 33 s on 60 vCPUs (AMD EPYC).", "HSE06 band edges of a bulk crystal in our DFT code (10 atoms): 9 s on 16 vCPUs (AMD EPYC).", "r²SCAN+rVV10 relaxation of a slab in our DFT code, 3 runs (40 to 96 atoms): 57 to 348 s each on 16 vCPUs (AMD EPYC, Intel Xeon).", "r²SCAN+rVV10 single point of a slab in our DFT code, 3 runs (40 to 96 atoms): 25 to 104 s each on 16 vCPUs (Intel Xeon).", "HSE06 band edges of SrBi₂Ta₂O₉, at listed points and over the zone, in our DFT code (28 atoms): 77 s on 16 vCPUs (AMD EPYC).", "HSE06 band edges of SrBi₂Ta₂O₉ over the zone, without and with spin–orbit coupling, each started from r²SCAN, in our DFT code (28 atoms): 733 s on 16 vCPUs (Intel Xeon).", "HSE06 band edges of Bi₂OS₂, at listed points and over the zone, in our DFT code (10 atoms): 23 s on 16 vCPUs (Intel Xeon).", "HSE06 band edges of Bi₂OS₂ over the zone, without and with spin–orbit coupling, each started from r²SCAN, in our DFT code (10 atoms): 63 s on 16 vCPUs (Intel Xeon)."]}